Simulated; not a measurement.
{"formula": "KPt3AlO8", "space_group": "Cm", "property": "effective masses", "method": {"name": "r²SCAN without spin–orbit coupling or phonons, as the bare bands' conductivity masses, averaged over each edge's carriers at 300 K", "program": "The DFT code and BoltzTraP2 26.3.1"}, "notes": ["A carrier's mass is the harmonic mean over directions.", "The distance to the next band is the least at one k-point, among the states within 0.1 eV of the edge.", "Coordinates of k are in the reciprocal axes of the conventional cell.", "The remaining notes are on the crystal's structure and ground state.", "In our tests on compounds of Rh, Ir, Pd, Pt or Au with oxygen or a halogen, the gap in r²SCAN was typically 30 to 50% narrower than HSE06's, which may itself be too wide."], "caution": "Some of these results are doubtful; see the notes after them.", "structure": {"cell": {"a": 14.327, "b": 3.071, "c": 9.577, "beta": 133.84}, "sites": [["K", "2a", 0, 0, 0], ["Pt", "2a", 0.1302, 0, 0.8], ["Pt", "2a", 0.6599, 0, 0.4978], ["Pt", "2a", 0.8476, 0, 0.1728], ["Al", "2a", 0.3324, 0, 0.482], ["O", "2a", 0.0383, 0, 0.3371], ["O", "2a", 0.2871, 0, 0.635], ["O", "2a", 0.3451, 0, 0.3019], ["O", "2a", 0.332, 0, 0.0163], ["O", "2a", 0.6505, 0, 0.9602], ["O", "2a", 0.6095, 0, 0.6492], ["O", "2a", 0.709, 0, 0.3484], ["O", "2a", 0.94, 0, 0.621]], "relaxed_in": "r²SCAN", "starting_structure": "a guess, made by putting other elements into another crystal's structure, and relaxing or resizing it with learned potentials"}, "values": {"electron_mass_mₑ": 4.4, "electron_masses_by_direction_mₑ": {"at 5° from c": 2.7, "along b": 4.5, "at 5° from the normal to the bc plane": 11}, "electron_density_of_states_mass_mₑ": 6.9, "effective_density_of_conduction_states_at_300_K_per_cm3": 4.6e+20, "conduction_bottom_at": "near k = (0, 0.42, 0.5)", "distance_to_the_next_conduction_band_eV": 0.18, "hole_mass_mₑ": 3.3, "hole_masses_by_direction_mₑ": {"at 17° from the normal to the bc plane": 1.9, "along b": 4.6, "at 17° from c": 5.7}, "hole_density_of_states_mass_mₑ": 4.4, "effective_density_of_valence_states_at_300_K_per_cm3": 2.3e+20, "valence_top_at": "near k = (0.87, 0, −0.84)", "distance_to_the_next_valence_band_eV": 0.15}, "ground_state": {"method": "r²SCAN", "program": "dft", "energy_above_hull_meV_per_atom": 0, "magnetic_order": "none"}, "notes_on_the_results": {"notes": ["HSE06 puts the valence top at zone-boundary point k = (1, 0, 0), so the holes' masses may differ from these.", "The gap of these bands, 1.66 eV, is well under HSE06's with spin–orbit coupling, 3.01, so their edges may be other states than the real ones, or have other shapes.", "The remaining notes are on the crystal's structure and ground state.", "The crystal's relaxation moved far from the starting structure."], "on_the_method": {"known_error": "We have no test on bands as narrow as its electrons' and holes', whose masses depend strongly on the functional, and whose real carriers often hop as small polarons."}}, "run_times": {"this_property": ["r²SCAN single point with band energies, 5 runs (13 atoms, 81 k-points): from 8 s (bands at 104 k-points) to 24 s (bands at 150 k-points) on 16 vCPUs, summing to 74 s.", "r²SCAN single point with band energies (13 atoms, 81 k-points, bands at 2 k-points): 19 s on 4 vCPUs (Intel Xeon).", "BoltzTraP2, band interpolation and Boltzmann transport (13 atoms, 5 bands, 507 irreducible k-points): 10 s on 4 vCPUs (Intel Xeon).", "Together these used 22 vCPU-minutes."]}}